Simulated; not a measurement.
{"material": "Fm-3m Ir(100) on Fm-3m MnSe(100)", "family": "metals on semiconductors and insulators", "design": {"substrate": "MnSe", "film": "Ir", "fit": 1}, "method": "One abrupt interface between two stoichiometric slabs in vacuum, at 0 K, with the film strained to the substrate. Indices are on the axes of each space group's standard setting. Each crystal was relaxed beforehand in r²SCAN+rVV10 in VASP. The learned potential PET-MAD ranked its faces and endings, and with D3 chose the arrangement, and but for magnetic metals and some other magnets set the film's thinning and inner displacements and each slab's far face, which DFT holds as they are. r²SCAN+rVV10 in our DFT code (PAW, 480 eV, dipole correction) relaxed up to 6 Å on each side of the interface, and the same atoms of each slab alone, for up to three pairs of endings. The values are those of the pair with the highest work of separation less the cost of its two cuts, which is the potential's less what the bare slabs gain in DFT. Band edges are those of the unstrained bulk crystals in HSE06, plus any spin–orbit shift from r²SCAN in VASP, lined up by the atoms' potentials in each slab's middle, and followed to the interface along any field there.", "check_against_measurements": {"summary": "The barriers were compared with published measurements on 249 pairs, whatever face was measured and with a pair's two barriers related by its measured gap, and were 0.45 eV off for electrons and 0.53 for holes (root mean square), with the largest misses on wide gaps. Their differences between two substrates under one metal beat predicting none, though for electrons only narrowly without the gaps of over 5 eV, but those between two metals on one substrate didn't: they were 0.44 eV off against 0.38, though 70% of those measured at 0.2 eV or more had the right sign. The works were compared with those of 62 pairs, mostly from liquid drops on ceramics or glass and then raised by 28% (the median by which the solid metals' calculated surface energies exceed their liquids' measured surface tensions), and were 0.76 J/m² too high on average, most of all on nitrides, SiC and diamond, and their differences were worse than predicting none (1.04 against 0.54 J/m²). The dipole is unchecked. Where two metals' barriers were calculated to differ by 0.65 eV or more, the measured difference was typically a third of that, so a ranking of metals is the calculation's, and may not hold in real contacts. The 25 electron barriers that were calculated at 0.6 eV or less, with 1.5 eV or more for holes, were 0.5 eV too low on average. About a fifth of the library was added after this comparison: most of its magnets, ordered alloys and semimetals, every crystal of over 24 atoms, and those with Pr, Nd or a noble gas. Eleven electron barriers with those metals, seven of them Cr's, were then 0.77 eV off, or 0.43 without Cr on BN, which was 2.2 eV too low. Three more were stopped unfinished.", "properties": {"electron barrier": {"bar": "missed, with an error in a change of substrate of 0.63 eV, against a bar of 0.40 and 1.31 for predicting no change", "least_change_taken_as_resolved": "0.65 eV"}, "hole barrier": {"bar": "missed, with an error in a change of substrate of 0.80 eV, against a bar of 0.40 and 1.71 for predicting no change", "least_change_taken_as_resolved": "0.8 eV"}}, "failed": {"a barrier's change between two metals on one substrate": "an error of 0.44 eV, against a bar of 0.40 and 0.38 for predicting no change", "work of separation": "an error in a change of 1.04 J/m², against a bar of 0.45 and 0.54 for predicting no change"}}, "known_limit": "Against measurements of liquid metals on crystals with a gap, this method's works of separation did worse than predicting no change. They are those of ideal, clean faces, and can be many times the measured ones, above all on diamond, SiC and nitrides. Our DFT code often warns that a k-mesh, which is shifted off Γ, lacks the crystal's symmetry. For 107 bulk crystals with that warning, the HSE06 gaps were within 0.1 eV of VASP's. Its effect on the slabs is untested.", "warnings": ["HSE06 can miss a magnet's gap by over 1 eV. It makes those of iron(III)'s and chromium(III)'s oxides too wide, and those of manganese(II)'s compounds too narrow.", "Nothing tests how far the two crystals would react in time, or whether this interface could be grown. Other faces, endings or oxygen contents can give very different values."], "substrate": {"formula": "MnSe", "space_group": "Fm-3m", "lattice_lengths_A": [5.398, 5.398, 5.398], "face": "(100)", "cells_in_the_ending": 1, "outer_planes_before_relaxing": "Mn₂Se₂, Mn₂Se₂ at 2.7 Å", "on_the_relaxed_bare_face": "each element's outermost atom lies at a depth of 0.0 Å for Se and 0.3 Å for Mn", "space_group_note": "The group is that without the spins. The cell was relaxed in a magnetic order of lower symmetry.", "hse06_gap_eV": 2.2, "r2scan_rvv10_gap_without_spin_orbit_coupling_eV": 1.45, "spin_orbit_coupling_included": true, "bare_ionisation_energy_eV": 4.96, "bare_electron_affinity_eV": 2.76}, "film": {"formula": "Ir", "space_group": "Fm-3m", "lattice_lengths_A": [3.833, 3.833, 3.833], "face": "(100)", "cells_in_the_ending": 1, "outer_planes_before_relaxing": "Ir, Ir at 1.9 Å", "note": "The lattice lengths are the unstrained crystal's, and the bare levels the strained film's.", "bare_work_function_eV": 5.71}, "fit": "4 cells of Ir(100) on 1 of MnSe(100), with [001] along [011], in 29.1 Å² and 64 atoms; the film is strained by −0.3% and −0.5% in the plane and +0.4% along its normal", "values": {"electron_barrier_eV": 0.94, "hole_barrier_eV": 1.25, "work_of_separation_J_per_m2": 2.35, "shortest_distance_across_A": 2.65, "interface_dipole_eV": 2.01}, "standard_errors": {}, "definitions": {"electron_barrier_eV": "The substrate's conduction edge less the Fermi level.", "hole_barrier_eV": "The Fermi level less the substrate's valence edge.", "work_of_separation_J_per_m2": "The energy to part the interface into two relaxed slabs, with the film still strained.", "shortest_distance_across_A": "The shortest distance between an atom of the substrate and one of the film.", "interface_dipole_eV": "How far joining raises the film's levels against the substrate's, from where a common vacuum level puts them."}, "search": ["the learned potential PET-MAD, with D3's dispersion, relaxed 32 placings, and has a work of separation of 1.79 J/m² for this one", "MnSe ends, before relaxing and in one cell of its face, in Mn₂Se₂, Mn₂Se₂ at 2.7 Å", "the potential has no spin, and was given Mg in place of Mn"], "other_endings": [], "bonding": "shortest distance across 2.65 Å (Ir–Se, the film's atom first); contacts within 1.17 times their covalent radii and 0.7 Å of both atoms' shortest: Ir–Se 13.7 per nm² at 2.65 Å, Ir–Mn 13.7 per nm² at 2.66 Å", "magnetism": ["bulk MnSe is antiferromagnetic, with 4.4 µB on Mn, which came lowest from 3 collinear starts in VASP's r²SCAN before it was relaxed, by 59 meV for each magnetic atom; longer and non-collinear orders weren't tried, and the real crystal's may differ", "in our DFT code's spheres, which differ from VASP's, its magnetic atoms nearest the interface have 4.2 µB on Mn, against 4.3 µB on Mn at the bare face; inside the slab they have 4.4 µB on Mn", "MnSe's cells are counted as magnetic ones, and its slab's moments needn't cancel", "MnSe's spin–orbit shifts are for one arbitrary direction of its spins", "with spins started as in the bulk, the joined cell has 0.0 µB, and its parts 0.0"], "moments_of_the_structures_atoms_bohr_magnetons": [4.36, 0.02, -4.36, -0.02, 4.38, -0.01, -4.38, 0.01, 4.36, 0.0, -4.36, -0.0, 4.35, -0.0, -4.35, 0.0, 4.35, 0.0, -4.35, -0.0, 4.35, 0.0, -4.35, -0.0, 4.36, 0.0, -4.36, -0.0, 4.36, -0.01, -4.36, 0.01, 4.15, -0.01, -4.15, 0.01, -0.01, -0.0, 0.0, -0.02, 0.0, -0.01, -0.02, 0.01, 0.0, -0.0, 0.02, -0.0, 0.01, 0.02, 0.01, 0.0, -0.0, 0.01, -0.0, 0.0, 0.01, -0.01, -0.0, 0.0, -0.01, 0.0, -0.0, -0.01], "structure": {"cell_A": [[3.82, 0.0, 0.0], [0.0, 7.63, 0.0], [0.0, 0.0, 50.4]], "symbols": "Mn Se Mn Se Mn Se Mn Se Mn Se Mn Se Mn Se Mn Se Mn Se Mn Se Mn Se Mn Se Mn Se Mn Se Mn Se Mn Se Mn Se Mn Se Ir Ir Ir Ir Ir Ir Ir Ir Ir Ir Ir Ir Ir Ir Ir Ir Ir Ir Ir Ir Ir Ir Ir Ir Ir Ir Ir Ir", "substrate_atoms": 36, "positions_from_the_learned_potential_A": [[3.82, 7.61, 7.61], [1.91, 1.88, 7.39], [3.82, 3.79, 7.61], [1.91, 5.69, 7.39], [1.91, 1.88, 10.14], [3.82, 3.79, 10.25], [1.91, 5.7, 10.14], [3.82, 7.6, 10.25], [0.0, 3.79, 12.95], [1.91, 5.7, 12.95], [0.0, 7.6, 12.95], [1.91, 1.88, 12.95], [1.91, 5.7, 15.65], [0.0, 7.61, 15.65], [1.91, 1.88, 15.65], [0.0, 3.79, 15.65], [-0.0, 7.61, 18.35], [1.91, 1.89, 18.35], [0.0, 3.8, 18.35], [1.91, 5.7, 18.35], [1.91, 1.89, 21.05], [0.0, 3.8, 21.05], [1.91, 5.71, 21.05], [-0.0, 7.62, 21.05], [-0.0, 3.81, 23.75], [1.91, 5.71, 23.75], [-0.0, 7.62, 23.75], [1.91, 1.9, 23.75], [1.91, 5.71, 26.4], [3.82, 7.62, 26.56], [1.91, 1.9, 26.4], [3.82, 3.8, 26.56], [3.82, 7.63, 29.22], [1.9, 1.9, 29.37], [3.82, 3.81, 29.22], [1.9, 5.71, 29.36], [2.86, 4.76, 43.01], [0.94, 4.76, 41.18], [2.85, 4.76, 39.25], [0.94, 4.76, 37.31], [2.85, 4.76, 35.38], [0.92, 4.74, 33.46], [2.87, 4.75, 31.58], [2.86, 0.94, 43.01], [0.94, 0.94, 41.18], [2.85, 0.95, 39.25], [0.94, 0.95, 37.31], [2.85, 0.95, 35.38], [0.93, 0.93, 33.46], [2.87, 0.93, 31.58], [0.95, 6.67, 43.01], [2.85, 6.67, 41.18], [0.94, 6.67, 39.25], [2.85, 6.67, 37.31], [0.94, 6.67, 35.38], [2.87, 6.68, 33.45], [0.93, 6.68, 31.58], [0.95, 2.85, 43.01], [2.85, 2.85, 41.18], [0.94, 2.85, 39.25], [2.85, 2.85, 37.31], [0.94, 2.85, 35.38], [2.87, 2.87, 33.45], [0.93, 2.86, 31.58]], "relaxed_positions_A": [[3.82, 7.61, 7.61], [1.91, 1.88, 7.39], [3.82, 3.79, 7.61], [1.91, 5.69, 7.39], [1.91, 1.88, 10.14], [3.82, 3.79, 10.25], [1.91, 5.7, 10.14], [3.82, 7.6, 10.25], [0.0, 3.79, 12.95], [1.91, 5.7, 12.95], [0.0, 7.6, 12.95], [1.91, 1.88, 12.95], [1.91, 5.7, 15.65], [0.0, 7.61, 15.65], [1.91, 1.88, 15.65], [0.0, 3.79, 15.65], [0.0, 7.61, 18.35], [1.91, 1.89, 18.35], [0.0, 3.8, 18.35], [1.91, 5.7, 18.35], [1.91, 1.89, 21.05], [0.0, 3.8, 21.05], [1.91, 5.71, 21.05], [0.0, 7.62, 21.05], [0.0, 3.81, 23.75], [1.91, 5.71, 23.75], [0.0, 7.62, 23.75], [1.91, 1.9, 23.75], [1.91, 5.71, 26.49], [3.82, 7.62, 26.5], [1.91, 1.9, 26.49], [3.82, 3.8, 26.5], [3.82, 7.63, 29.23], [1.9, 1.9, 29.28], [3.82, 3.82, 29.24], [1.9, 5.72, 29.28], [2.86, 4.76, 42.97], [0.95, 4.76, 41.14], [2.85, 4.76, 39.21], [0.94, 4.76, 37.27], [2.85, 4.76, 35.34], [0.93, 4.75, 33.42], [2.87, 4.74, 31.54], [2.86, 0.94, 42.97], [0.95, 0.94, 41.14], [2.85, 0.94, 39.21], [0.94, 0.95, 37.27], [2.85, 0.95, 35.34], [0.93, 0.93, 33.42], [2.87, 0.93, 31.54], [0.95, 6.67, 42.97], [2.86, 6.67, 41.14], [0.94, 6.67, 39.21], [2.85, 6.67, 37.27], [0.95, 6.66, 35.34], [2.87, 6.68, 33.42], [0.92, 6.69, 31.54], [0.95, 2.85, 42.97], [2.86, 2.85, 41.14], [0.94, 2.85, 39.21], [2.85, 2.85, 37.27], [0.95, 2.85, 35.34], [2.87, 2.87, 33.42], [0.92, 2.87, 31.54]], "largest_force_eV_per_A": 0.034}, "run_times": ["structure search with the learned potential PET-MAD and D3 (64 atoms): 70 s on 16 vCPUs (Intel Xeon).", "r²SCAN+rVV10 potentials and edges of a bulk crystal in our DFT code (4 atoms): 10 s on 16 vCPUs (AMD EPYC).", "HSE06 band edges of a bulk crystal in our DFT code (4 atoms): 18 s on 16 vCPUs (AMD EPYC).", "r²SCAN+rVV10 relaxation of a slab in our DFT code, 3 runs (28 to 64 atoms): 46 to 477 s each on 16 vCPUs (AMD EPYC, Intel Xeon).", "r²SCAN+rVV10 single point of a slab in our DFT code, 3 runs (28 to 64 atoms): 54 to 286 s each on 16 vCPUs (Intel Xeon)."]}